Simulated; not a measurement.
{"film": "amorphous In–Zn oxide (In:Zn = 1:2)", "defect": "one added F", "series": "Added F atoms in amorphous In–Zn oxide (In:Zn = 1:2), from site to site", "method": "Plane-wave PAW DFT in our DFT code, at the one k-point (¼, ¼, ¼) and at the film's own fixed lattice. r²SCAN found the structures, with the middle of a smooth cutoff at 330 eV in the searches and then at 540 eV. HSE06, DD-PBE0 and HISS are single points at those structures, at 510 eV. DD-PBE0 has 1/ε∞ = 0.249 of exact exchange, by the film's calculated ε∞, and HISS is a double range-separated hybrid. An even number of electrons was relaxed without spin, and then tested for a lower magnetic state in r²SCAN, but not in the hybrids. \"HSE06, relaxed\" is no single point, but has each structure converged again in HSE06. At each charge DFT relaxed starting structures about the site. Where a first round of those gave a form of the wanted sort, with an even number of electrons, a learned potential proposed more. The lowest form of that sort was taken, which needn't be the lowest in the cell. Where hops were searched, it then settled, step by step, into any lower minimum that it reaches with its charge kept, either over less than 0.2 eV or, if that minimum is no hop away, by a way no higher than its lowest hop. The film wasn't annealed about it. Only the ion F⁻ was searched, between the film's atoms or in the place of an O that it pushes out. The first starts lay within about 3.5 Å of the chosen O, and were followed wherever they relaxed to. A hop moves the defect by over 1.5 Å, or changes which anions are bonded to each other. It keeps its charge all the way, and in r²SCAN has a barrier back of at least 0.15 eV. Ways on which the charge leaves for a band weren't aimed at, and don't count. A move of under 2.5 Å counts only if the ion both loses a metal and gains one. Changing places with an O was hardly searched. A hop may only cross the void that it's in, and leaving that can take several times as much, so the lowest doesn't show how mobile it is. A hop's barrier is r²SCAN's highest saddle over the start, with no zero-point energy or correction for images. Where it has several, those within 0.1 eV of that one were tested too, and some lower ones, as where its prefactor is large. Its rate adds the waiting time over any of them that lengthens the wait by a quarter or more in some method. An untested one may still be the slowest. A rate is along that one way, and counts no time in any minimum but the start. A hop's end may fall further. A single hop may be undone, so these aren't the activation energies of diffusion. Climbing-image nudged elastic bands (NEBs) ran towards the likeliest neighbouring minima. A saddle was sought at each hump, and any that converged was relaxed down both sides, until saddles, or NEBs with no hump, joined the two ends, or a few rounds had run. The lowest hops found are given, with each sort of end in turn. Rates are from harmonic transition-state theory with quantum modes and no thermal expansion, times Skodje and Truhlar's tunnelling factor for a parabolic barrier. A prefactor is one saddle's rate divided by exp(−barrier/kT), so it includes the zero-point energy, which the barrier leaves out. Every method's rate has r²SCAN's prefactor, in which any other mode within 15 cm⁻¹ of zero counts as 15. The modes are the whole cell's, at the lower cutoff. Structures and charges are r²SCAN's. A way that was still unjoined after a few rounds of NEBs was dropped, unless those put it under every joined hop, in which case more were run. In, Ga and Zn count as bonded to O, F or N within 2.65, 2.35 and 2.5 Å, and to Cl within 0.35 more. Two anions are bonded within 2.1 Å, or 2.3 with Cl. A metal's count of O leaves out an added O₂. Its bond to O is broken or made if it passes that length by 0.15 Å on both sides.", "film's_making": "The film is modelled by 7 cubic, periodic and stoichiometric cells of 156 atoms, with no surface and no hydrogen of their own. A learned potential cooled each from a melt, at 10 K/ps from 1,900 to 700 K, at no pressure. 1 more of this film's cells was dropped for beginning to crystallise. r²SCAN relaxed the cells to zero pressure, though a cube keeps a shear stress of about 1 GPa, and aged them: it put a vacancy (neutral, and +2) or a proton at each O, or a hydride beside each metal atom, relaxed, undid that and relaxed again, and kept any form that was over 0.04 eV lower with no O–O or metal–metal bond. A wider search can still find lower ones. A sputtered or ALD film isn't made so, and its structure may differ.", "known_errors": "At 14 sites of seven such defects in two compositions, r²SCAN's search was repeated with about twice the starts and paths. Two, of F and Cl in an O's place, found lower starts and hadn't ended. Of the others' 14 lowest barriers, eight stayed within 0.05 eV, and six fell, by 3 to 23%, so a lower hop is often missed. Converged again in cells four times as large, in r²SCAN at the lower cutoff, 13 barriers moved by 0.06 eV (root mean square; 4% of their mean), and one of them by about 20%. Another, which moves 26 atoms, didn't converge there. At the same structures, 94 r²SCAN barriers, none of them O₂'s, differed in VASP by 0.05 eV (root mean square; 4% of their mean), and the oxide ion's by 9%. Against the RPA at the same structures, 131 barriers of F, Cl, N₂ and the oxide ion differed by 8% in r²SCAN, 4% in HSE06, 5% in DD-PBE0 and 14% in HISS (root mean squares, over their mean of 1.3 eV). These defects' prefactors weren't tested, and nor was the harmonic approximation.", "lab_check": "We know of no measured barrier or rate that is surely this defect's, so these values are unchecked.", "cell": {"atoms": "In24 Zn48 O84", "side_Å": 12.48, "film's_density_g/cm³": 6.17}, "site": "cell 4, site 102, an O that was chosen at random, apart from its cell's others", "charges": [{"charge": "−1", "start": {"it_is": "a fluoride ion", "its_anions": [{"atom": "F", "its_metals_(and_how_many_O_each_has)": "Zn at 1.98 Å (4 O), Zn at 2.10 Å (4 O), Zn at 2.24 Å (4 O)", "Bader_charge_e": -0.81}]}, "search": "21 relaxations at neighbouring places, 34 NEBs and 26 saddles, some of which may be the same", "hops": [{"hop": "F moves to another place", "its_move_Å": 1.65, "its_metals": {"kept": "Zn", "lost": "Zn2", "gained": "In2Zn"}, "saddles_on_the_way": 2, "film's_change": {"furthest_move": "F by 1.65 Å", "move_over_0.5_Å": "1 F, 2 O and 4 Zn", "bonds_broken": "2 In–O and 4 Zn–O", "bonds_made": "5 Zn–O"}, "saddle": {"its_unstable_mode_moves_most": "O", "its_anions": [{"atom": "F", "its_metals_(and_how_many_O_each_has)": "Zn at 2.05 Å (3 O), Zn at 2.20 Å (4 O), In at 2.34 Å (5 O)", "Bader_charge_e": -0.81}], "moving_O's_metals": "Zn at 1.93 Å (4 O), Zn at 1.95 Å (4 O), Zn at 1.96 Å (4 O)", "atoms_within_3.5_Å_of_the_moving_O_xyz": "O 0.00 0.00 0.00; Zn 1.05 1.43 0.77; Zn -0.74 0.71 -1.65; Zn 0.20 -1.62 -1.08; Zn -2.30 0.61 1.02; F -1.00 2.20 0.95; O -0.42 -0.91 -2.83; O -1.23 -2.72 -0.40; O 1.30 0.87 2.66; O -2.67 -0.07 -1.68; O 2.06 -1.69 -1.75; Zn -1.60 -2.30 1.53; O 1.67 1.03 -2.53; In 3.06 0.11 -1.25; Zn 1.19 -1.07 2.89; O -0.83 -1.16 2.99; Zn -0.60 0.93 3.28; O 3.13 1.51 0.25", "imaginary_wavenumber_cm⁻¹": 81}, "end": {"it_is": "a fluoride ion", "its_anions": [{"atom": "F", "its_metals_(and_how_many_O_each_has)": "Zn at 2.20 Å (4 O), In at 2.21 Å (5 O), In at 2.35 Å (5 O), Zn at 2.40 Å (4 O)", "Bader_charge_e": -0.82}]}, "end_over_the_start_eV": {"r²SCAN": 0.5, "HSE06": 0.55, "DD-PBE0": 0.54, "HISS": 0.62, "HSE06, relaxed": 0.54}, "barrier_eV": {"r²SCAN": 0.66, "HSE06": 0.69, "DD-PBE0": 0.69, "HISS": 0.77, "HSE06, relaxed": 0.7}, "barrier's_range_across_methods": {"eV": 0.12, "percent_of_their_mean": 17}, "zero-point_change_eV": -0.05, "rates": {"100 °C": {"prefactor_THz": 250.0, "log10_of_the_rate_per_second": {"r²SCAN": 5.5, "HSE06": 5.0, "DD-PBE0": 5.1, "HISS": 3.9, "HSE06, relaxed": 5.0}, "range_in_decades": 1.6}, "250 °C": {"prefactor_THz": 230.0, "log10_of_the_rate_per_second": {"r²SCAN": 8.0, "HSE06": 7.7, "DD-PBE0": 7.7, "HISS": 6.9, "HSE06, relaxed": 7.7}, "range_in_decades": 1.1}, "400 °C": {"prefactor_THz": 220.0, "log10_of_the_rate_per_second": {"r²SCAN": 9.4, "HSE06": 9.1, "DD-PBE0": 9.2, "HISS": 8.5, "HSE06, relaxed": 9.1}, "range_in_decades": 0.9}}}, {"hop": "F moves to another place", "its_move_Å": 4.65, "its_metals": {"kept": "none", "lost": "Zn3", "gained": "In2Zn2"}, "saddles_on_the_way": 3, "film's_change": {"furthest_move": "F by 4.65 Å", "move_over_0.5_Å": "1 F, 3 Zn and 2 O", "bonds_broken": "1 In–O and 3 Zn–O", "bonds_made": "1 In–O and 3 Zn–O"}, "saddle": {"its_unstable_mode_moves_most": "F", "its_anions": [{"atom": "F", "its_metals_(and_how_many_O_each_has)": "Zn at 1.96 Å (4 O), Zn at 2.13 Å (4 O), Zn at 2.14 Å (4 O)", "Bader_charge_e": -0.79}], "atoms_within_3.5_Å_of_the_moving_F_xyz": "F 0.00 0.00 0.00; Zn -1.77 -0.80 0.27; Zn 1.06 0.54 1.77; Zn -0.02 0.20 -2.13; O 0.59 1.97 -1.52; O -1.50 -1.03 -1.82; O 2.03 -1.06 1.26; O -0.81 0.57 2.48; O -0.75 -2.70 0.28; Zn 1.18 -2.68 0.77; O 1.24 2.54 1.64; Zn 1.04 3.19 -0.15; O -3.41 0.50 -0.18", "imaginary_wavenumber_cm⁻¹": 74}, "end": {"it_is": "a fluoride ion", "its_anions": [{"atom": "F", "its_metals_(and_how_many_O_each_has)": "Zn at 2.04 Å (4 O), In at 2.15 Å (5 O), Zn at 2.30 Å (4 O), In at 2.38 Å (5 O)", "Bader_charge_e": -0.8}]}, "end_over_the_start_eV": {"r²SCAN": 0.05, "HSE06": 0.07, "DD-PBE0": 0.06, "HISS": 0.05, "HSE06, relaxed": 0.07}, "barrier_eV": {"r²SCAN": 1.16, "HSE06": 1.19, "DD-PBE0": 1.19, "HISS": 1.3, "HSE06, relaxed": 1.19}, "barrier's_range_across_methods": {"eV": 0.14, "percent_of_their_mean": 12}, "zero-point_change_eV": -0.04, "rates": {"100 °C": {"prefactor_THz": 59.0, "log10_of_the_rate_per_second": {"r²SCAN": -1.9, "HSE06": -2.3, "DD-PBE0": -2.3, "HISS": -3.8, "HSE06, relaxed": -2.3}, "range_in_decades": 2.0}, "250 °C": {"prefactor_THz": 54.0, "log10_of_the_rate_per_second": {"r²SCAN": 2.6, "HSE06": 2.3, "DD-PBE0": 2.3, "HISS": 1.2, "HSE06, relaxed": 2.3}, "range_in_decades": 1.4}, "400 °C": {"prefactor_THz": 52.0, "log10_of_the_rate_per_second": {"r²SCAN": 5.0, "HSE06": 4.8, "DD-PBE0": 4.8, "HISS": 3.9, "HSE06, relaxed": 4.8}, "range_in_decades": 1.1}}}], "barriers_of_the_other_hops_that_were_found,_in_r²SCAN_at_the_lower_cutoff_eV": [1.47, 2.0, 2.47], "notes": ["r²SCAN's search also met a minimum 0.37 eV under the start, with the defect 4.5 Å away and 7 of the atoms moved by over 0.5 Å."]}], "note_on_the_runs": "A run of rough relaxations has up to four, with the time of all and the steps of the longest.", "run_times": ["rough r²SCAN relaxations of a search, in our DFT code, 6 runs (157 atoms): 75 to 535 s each on 4 vCPUs (AMD EPYC).", "rough r²SCAN bands, with their saddles and descents, in our DFT code, 34 runs (157 atoms): 199 to 3,038 s each on 4 vCPUs (AMD EPYC, AMD EPYC 9755, Intel Xeon).", "r²SCAN saddle search and single point, in our DFT code, 2 runs (157 atoms): 336 to 342 s each on 8 vCPUs (AMD EPYC 9755).", "single points in HSE06, DD-PBE0, HISS, with the search for lower states, in our DFT code, 4 runs (157 atoms): 38 to 63 s each on one H100.", "HSE06 saddle search and single point, in our DFT code, 2 runs (157 atoms): 27 to 29 s each on one H100.", "r²SCAN relaxation and single point, in our DFT code, 2 runs (157 atoms): 167 to 198 s each on 8 vCPUs (AMD EPYC, AMD EPYC 9755).", "HSE06 relaxation and single point, in our DFT code, 2 runs (157 atoms): 22 to 24 s each on one H100.", "the whole cell's rough r²SCAN force constants, by finite differences, in our DFT code, 3 runs (157 atoms): 159 to 173 s each on one H100."]}